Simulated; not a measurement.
{"formula": "Pd7Cu2", "space_group": "C2/m", "property": "orbital make-up of the electronic states", "method": {"name": "r²SCAN, with Löwdin's projections of the states", "program": "our DFT code", "known_error": "In our tests on 61 crystals, our DFT code and VASP agreed within 0.05 eV on a centre and 1 point on a share nine times in ten, but another choice of orbitals often changes a share by 10 to 60% of itself, and typically moves a centre by 0.1 eV, or by 0.3 for an early metal's d and 0.7 for a metal's p."}, "notes": ["Our DFT code projects the states on free atoms' orbitals, made orthogonal by Löwdin's method, and our own script averages over energy, so counts and shares are approximate.", "A shell's centre is the mean energy of the middle 80% of its filled states, over all its element's atoms, and its marks are the means around their 10% and 90% points. Its count includes its share of the bonds, so a formally empty shell has one too.", "Energies are from the Fermi level, and states are counted down to −12 eV. A shell may have gaps between its marks, so its centre is a mean and needn't be a level. Weight in a distant band can pull a mark far out, and the centre too.", "Densities of states are of both spins, and are converged to about 5%, except beside narrow peaks and in dips. Those at the Fermi level are averaged over about 0.1 eV, so beside a steep edge they take in its tail.", "The rest of the states lies in shells that aren't named, such as most elements' outer s, or in no orbital, as between the atoms. Most metals' empty p shells aren't projected on, so their neighbours' counts and shares take in part of that weight."], "caution": "The crystal's structure or ground state is in some doubt; see the notes after the results.", "structure": {"cell": {"a": 11.585, "b": 3.845, "c": 6.06, "beta": 108.48}, "sites": [["Pd", "2a", 0, 0, 0], ["Pd", "4i", 0.1146, 0, 0.6758], ["Pd", "4i", 0.2223, 0, 0.3224], ["Pd", "4i", 0.4454, 0, 0.6737], ["Cu", "4i", 0.3313, 0, 1]], "relaxed_in": "r²SCAN", "starting_structure": "a guess, made by putting other elements into another crystal's structure, and relaxing or resizing it with learned potentials"}, "values": {"filled_shells": {"Pd 4d": {"electrons_per_atom": 9.3, "centre_eV": -2.56, "lower_mark_eV": -4.6, "upper_mark_eV": -0.5}, "Cu 3d": {"electrons_per_atom": 9.8, "centre_eV": -2.0, "lower_mark_eV": -3.7, "upper_mark_eV": -0.7}}, "states_at_the_fermi_level_per_eV_per_atom": 1.14, "mean_states_per_eV_per_atom_in_ranges_from_the_fermi_level": {"−1.5 to 0 eV": 1.96, "−0.3 to 0 eV": 1.5, "0 to 0.3 eV": 0.78, "0 to 1.5 eV": 0.38}, "shares_at_the_fermi_level_percent": {"Pd 4d": 85, "Cu 3d": 7, "the rest": 8}, "states_at_the_fermi_level_per_eV_per_atom_of_its_element": {"Pd 4d": 1.24, "Cu 3d": 0.37}}, "ground_state": {"method": "r²SCAN", "program": "our DFT code", "energy_above_hull_meV_per_atom": 6, "magnetic_order": "ferromagnetic", "kind_of_order_is_decided_in_this_method": false}, "notes_on_the_results": {"notes": ["Within 1.5 eV of the Fermi level the density of states, per eV and atom and averaged over about 0.1 eV, is highest (2.43) at −1.45 eV. Within 1.5 eV of the Fermi level it is lowest (0.24) at +1.35 eV.", "The remaining notes are on the crystal's structure and ground state.", "The magnetic order is undecided, since the lowest states are too close to rank with confidence. DFT often gives a metal weak moments that the real one lacks, so this one's may not be real."]}, "run_times": {"this_property": ["Our DFT code, r²SCAN single point with density of states (9 atoms, 600 k-points, 3,888-point k-mesh for the density of states, spin-polarised): 2.6 min on 16 vCPUs (AMD EPYC)."]}}